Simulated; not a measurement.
{"property": "nucleation of a metal on a surface: a small cluster, flat against heaped", "metal": "Ag", "atoms": 4, "substrate": "TiN(111), with a full layer of O in the places of the next N", "series": ["Ag clusters on TiN(111), with a full layer of O in the places of the next N, by the number of atoms", "Clusters of 4 atoms on TiN(111), with a full layer of O in the places of the next N, by the metal", "Clusters of 4 Ag atoms, by the substrate"], "slab": "The slab was cut from the bulk crystal, with 7 atomic layers, of which 4 are Ti. The lowest 3 are held at the bulk's places. A held layer of O covers its back. Its cell has 108 atoms. The full, ordered layer is an idealised ending.", "method": "Plane-wave PAW DFT, with a dipole correction, a 3×3 k-mesh and 0.15 eV of Gaussian smearing, from which the energies are extrapolated to none. r²SCAN+rVV10 (cutoff 570 eV) chose the structures. RPBE (510 eV) and PBEsol (510 eV) relaxed those again wherever they give a value, with no wider search. All are on r²SCAN+rVV10's lattice. In the DFT code each final energy had a search for lower electronic states with collinear spins, which doesn't try every magnetic order. There is no spin–orbit, zero-point or thermal term, and no vibrations were calculated. The free atom is in each method's lowest state, which needn't be the real atom's.", "search": "The learned potentials PET-MAD-S v1.6.0 and PET-OMat-S v1.0.0 (with D3) and a third one relaxed 450 random, grown and altered starts, and any that split or came within 4.3 Å of its periodic image was dropped. r²SCAN+rVV10 at 450 eV on a 2×2 k-mesh shifted off Γ began to relax 15 of their low structures, and went on with 8, of which 3 had the full settings. A potential also chose some of the relaxations' steps, but every structure here ends on DFT's own forces (at most 0.06 eV/Å, or 0.08 in the other relaxed methods).", "definitions": "A cluster is heaped if an atom sits on top of others, or stands over 1.2 Å above one and clearly further from the slab, so an upright one counts. Any other is called flat, and can be tilted, puckered or even three-dimensional. Either may be a saddle. One under which a bond of the slab has parted counts apart, as reacted. Reactions, alloying and defects weren't searched for. But for their difference, the energies are of the lower of flat and heaped, and a positive binding is a gain.", "known_errors": "This method missed our own marks against measurements. In r²SCAN+rVV10, dimers' binding on metals had a median error of 47% (0.09 eV; always guessing the measured median gives 34%), too strong in 6 of 14, with the right sign in 10 of 11 changes over 0.1 eV. Lone atoms' binding, nearly all on metals, had a median error of 26% (0.53 eV; always guessing the measured median gives 15%), too strong in 21 of 26, with the right sign in 48 of 62 changes over 0.1 eV. Whether the flat cluster of six is the lower gave the observed wetting in 50 of 59 pairs, and wrongly said 'wets' in 9 and 'does not wet' in 0, while guessing that metals alone are wetted gets 50. No nitride, silica or passivated face was among these. A search of twice the effort from another seed, on 25 random pairs of this sort, ended over 0.1 eV lower for 8 of 129 structures and as much higher for 1 (by at most 1.2 eV, or 11% of that one's binding against free atoms). It found 6 forms that the first hadn't, and missed 3. With a denser mesh (and a metal one layer thicker) or a wider sheet, the binding per atom of 12 clusters of four against free atoms moved by at most 0.09 eV (2%). Heaped less flat moved by at most 0.11 eV (10% of its mean size), but for one case whose new search missed the lowest heap, by 2.0 eV.", "energies_eV": {"heaped less flat, for the whole cluster (positive if flat is lower)": {"r²SCAN+rVV10": -0.5}, "binding per atom, against lone adatoms": {"r²SCAN+rVV10": 0.64, "RPBE": 0.59, "PBEsol": 0.71}, "binding of the last atom, against a lone adatom": {"r²SCAN+rVV10": 0.78, "RPBE": 0.34, "PBEsol": 0.79}, "energy per atom over the bulk metal": {"r²SCAN+rVV10": 1.25, "RPBE": 0.9, "PBEsol": 1.28}, "binding per atom, against free atoms": {"r²SCAN+rVV10": 1.93, "RPBE": 1.12, "PBEsol": 1.81}, "binding against two clusters, of 2 and 2 atoms": {"r²SCAN+rVV10": 2.08, "RPBE": 0.99, "PBEsol": 2.27}}, "agreement_on_the_sign": {"binding per atom, against lone adatoms": "all 3 methods agree"}, "changes_of_form": ["In RPBE the flat cluster became heaped.", "In PBEsol the flat cluster became heaped."], "structures_in_r²SCAN+rVV10": {"surface_cell_ang": [[10.35, 0.0], [-5.17, 8.96]], "flat": {"shape": "planar", "raised_atoms": 0, "distances_between_neighbours_ang": [2.69, 2.69, 2.71, 2.71, 2.8], "each_atom's_nearest_in_the_slab_ang": ["O 2.41, O 2.44", "O 2.67, O 2.71", "O 2.59, O 2.64", "O 2.41, O 2.43"], "heights_over_the_clean_slab's_highest_atom_but_H_ang": [1.96, 2.27, 2.19, 1.96], "largest_move_of_a_slab_atom_but_H_ang": 0.12, "bader_charge_e": 1.34, "atoms'_Hirshfeld_moments_muB": [0.0, 0.0, 0.0, 0.0], "moment_of_the_cell_muB": 0.0, "work_function_eV": 4.01, "binding_within_the_cluster_lifted_off_and_frozen_eV": 4.9, "binding_of_that_frozen_cluster_to_the_slab_eV": 2.3, "distance_to_its_periodic_image_ang": 5.8, "atoms_from_its_middle_ang": ["Ag 2.29 0.01 -0.14", "Ag 0.00 1.39 0.18", "Ag 0.00 -1.41 0.09", "Ag -2.29 0.01 -0.13"], "nearest_slab_atoms_ang": ["O -2.55 -1.44 -2.04", "O 2.63 -1.44 -2.04", "O -2.55 1.51 -2.04", "O 2.63 1.50 -2.04", "O 0.03 -2.91 -2.01", "O 0.05 0.03 -2.12", "O 0.03 2.98 -2.02", "Ti -1.67 0.03 -3.14", "Ti 3.52 0.03 -3.09", "Ti 0.91 -1.46 -3.10", "Ti 0.91 1.53 -3.09"]}, "heaped": {"shape": "three-dimensional", "raised_atoms": 1, "distances_between_neighbours_ang": [2.68, 2.68, 2.68, 2.84, 2.84, 2.84], "each_atom's_nearest_in_the_slab_ang": ["O 4.07", "O 2.27, O 2.56", "O 2.27, O 2.55", "O 2.27, O 2.55"], "heights_over_the_clean_slab's_highest_atom_but_H_ang": [4.06, 1.94, 1.94, 1.94], "largest_move_of_a_slab_atom_but_H_ang": 0.11, "bader_charge_e": 1.39, "atoms'_Hirshfeld_moments_muB": [0.0, 0.0, 0.0, 0.0], "moment_of_the_cell_muB": 0.0, "work_function_eV": 3.1, "binding_within_the_cluster_lifted_off_and_frozen_eV": 4.19, "binding_of_that_frozen_cluster_to_the_slab_eV": 3.52, "distance_to_its_periodic_image_ang": 7.5, "atoms_from_its_middle_ang": ["Ag 0.00 0.00 1.59", "Ag -1.39 0.88 -0.53", "Ag 1.45 0.76 -0.53", "Ag -0.07 -1.64 -0.53"], "nearest_slab_atoms_ang": ["O -2.55 1.48 -2.38", "O 2.56 1.46 -2.38", "O -0.01 -2.95 -2.38", "O 0.00 0.00 -2.49", "Ti 0.85 1.51 -3.51", "Ti 0.88 -1.49 -3.51", "Ti -1.73 -0.02 -3.51", "O -2.56 -1.48 -2.43", "O 0.00 2.96 -2.43", "O 2.57 -1.48 -2.43"]}}, "lone_adatom": {"binding_against_the_free_atom_eV": {"r²SCAN+rVV10": 1.29, "RPBE": 0.53, "PBEsol": 1.1}, "in_r²SCAN+rVV10": {"each_atom's_nearest_in_the_slab_ang": ["O 2.39, O 2.39, O 2.39"], "heights_over_the_clean_slab's_highest_atom_but_H_ang": [1.74], "largest_move_of_a_slab_atom_but_H_ang": 0.08, "bader_charge_e": 0.73, "atoms'_Hirshfeld_moments_muB": [0.0], "moment_of_the_cell_muB": 0.0, "work_function_eV": 4.26}}, "free_atom's_unpaired_electrons": {"r²SCAN+rVV10": 1.0, "RPBE": 1.0, "PBEsol": 1.0}, "bulk_metal_cohesive_energy_eV": {"r²SCAN+rVV10": 3.17, "RPBE": 2.02, "PBEsol": 3.09}, "clean_slab_in_r²SCAN+rVV10": {"work_function_eV": 5.64}, "other_runs": "Those of the lone adatom, the clean slab and the other references are in this pair's record of two atoms, and each smaller cluster's in its own.", "run_times": ["relaxations with a learned potential, and not DFT, 5 runs (112 atoms): 1 to 23 s each on one shared H100.", "search for a cluster's structures on the learned potential PET-MAD-S v1.6.0 (112 atoms): 899 s on 8 vCPUs (AMD EPYC).", "search for a cluster's structures on the learned potential PET-OMat-S v1.0.0 (112 atoms): 636 s on 8 vCPUs (AMD EPYC).", "r²SCAN+rVV10 points of a first look at a cluster (first steps chosen on PET-MAD-S v1.6.0, corrected to them), in the DFT code, 4 runs (112 atoms): 92 to 118 s each on 8 vCPUs (AMD EPYC).", "r²SCAN+rVV10 points of a first look at a cluster (first steps chosen on PET-OMat-S v1.0.0, corrected to them), in the DFT code, 6 runs (112 atoms): 82 to 152 s each on 8 vCPUs (AMD EPYC, Intel Xeon).", "r²SCAN+rVV10 points of a first look at a cluster, in the DFT code, 5 runs (112 atoms): 76 to 294 s each on 8 vCPUs (AMD EPYC, Intel Xeon).", "r²SCAN+rVV10 points that relax a cluster (first steps chosen on PET-OMat-S v1.0.0, corrected to them), in the DFT code (112 atoms): 339 s on 8 vCPUs (AMD EPYC).", "r²SCAN+rVV10 points that relax a cluster, with the search for lower states (first steps chosen on PET-MAD-S v1.6.0, corrected to them), in the DFT code, 2 runs (112 atoms): 406 to 585 s each on 32 vCPUs (AMD EPYC).", "r²SCAN+rVV10 points that relax a cluster, with the search for lower states, in the DFT code (112 atoms): 436 s on 32 vCPUs (AMD EPYC).", "RPBE points that relax a cluster, with the search for lower states (first steps chosen on PET-MAD-S v1.6.0, corrected to them), in the DFT code, 2 runs (112 atoms): 270 to 642 s each on 32 vCPUs (AMD EPYC).", "PBEsol points that relax a cluster, with the search for lower states (first steps chosen on PET-MAD-S v1.6.0, corrected to them), in the DFT code, 2 runs (112 atoms): 327 to 674 s each on 32 vCPUs (Intel Xeon).", "r²SCAN+rVV10 single points of a cluster lifted off its slab, with the search for lower states, in the DFT code, 2 runs (4 atoms): 77 to 105 s each on 8 vCPUs (Intel Xeon)."]}